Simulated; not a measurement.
{"material": "R-3m RbSmO₂(10-14) on F-43m AlP(110)", "family": "junctions of semiconductors and insulators", "design": {"substrate": "AlP", "film": "RbSmO2", "fit": 1}, "method": "One abrupt interface between two stoichiometric slabs in vacuum, at 0 K, with the film strained to the substrate. Indices are on the axes of each space group's standard setting. Each crystal was relaxed beforehand in r²SCAN+rVV10 in VASP. The learned potential PET-MAD ranked its faces and endings, and with D3 chose the arrangement, and but for magnetic metals and some other magnets set the film's thinning and inner displacements and each slab's far face, which DFT holds as they are. r²SCAN+rVV10 in our DFT code (PAW, 480 eV, dipole correction) relaxed up to 6 Å on each side of the interface, and the same atoms of each slab alone, for up to three pairs of endings. The values are those of the pair with the highest work of separation less the cost of its two cuts, which is the potential's less what the bare slabs gain in DFT. Band edges are those of the unstrained bulk crystals in HSE06, plus any spin–orbit shift from r²SCAN in VASP, lined up by the atoms' potentials in each slab's middle, and followed to the interface along any field there.", "check_against_measurements": {"summary": "The valence offsets were compared with published measurements on 103 pairs, whatever face was measured, and the conduction offsets on 40, many of them derived from measured gaps. They were 0.91 and 0.93 eV off (root mean square). Half of the valence offsets were within 0.38 eV, but 19 missed by over 1 eV, and the worst by 3.9 eV. Sorted afterwards, those with a face that is said to be made neutral by a partly filled plane, or with a warning of a field, did no better than predicting no change, and those with a gap of over 6 eV were about 1.2 eV off. The work and the dipole are unchecked. About a fifth of the library was added after this comparison: most of its magnets, ordered alloys and semimetals, every crystal of over 24 atoms, and those with Pr, Nd or a noble gas.", "properties": {"valence offset": {"bar": "missed, with a mean error in a change of 0.92 eV, against a bar of 0.35 and 1.76 for predicting no change", "least_change_taken_as_resolved": "0.95 eV"}, "conduction offset": {"bar": "missed, with a mean error in a change of 0.70 eV, against a bar of 0.35 and 1.42 for predicting no change", "least_change_taken_as_resolved": "0.95 eV"}}}, "known_limit": "Where our DFT code holds a lanthanide's 4f shell in the core, it uses pslibrary's PAW files with an added f projector. That projector was set by agreement with VASP, so a repeat in VASP isn't wholly independent. Our DFT code often warns that a k-mesh, which is shifted off Γ, lacks the crystal's symmetry. For 107 bulk crystals with that warning, the HSE06 gaps were within 0.1 eV of VASP's. Its effect on the slabs is untested.", "warnings": ["The 4f electrons of Sm are held in the core, as for a trivalent atom, by pslibrary's PAW files with an added f projector that was set by agreement with VASP.", "Nothing tests how far the two crystals would react in time, or whether this interface could be grown. Other faces, endings or oxygen contents can give very different values."], "substrate": {"formula": "AlP", "space_group": "F-43m", "lattice_lengths_A": [5.464, 5.464, 5.464], "face": "(110)", "cells_in_the_ending": 1, "outer_planes_before_relaxing": "AlP, AlP at 1.9 Å", "on_the_relaxed_bare_face": "each element's outermost atom lies at a depth of 0.0 Å for P and 0.6 Å for Al", "hse06_gap_eV": 2.27, "r2scan_rvv10_gap_without_spin_orbit_coupling_eV": 1.86, "spin_orbit_coupling_included": false, "bare_ionisation_energy_eV": 6.28, "bare_electron_affinity_eV": 4.02}, "film": {"formula": "RbSmO2", "space_group": "R-3m", "lattice_lengths_A": [3.572, 3.572, 19.51], "face": "(10-14)", "cells_in_the_ending": 1, "outer_planes_before_relaxing": "RbSmO, O at 0.5 Å, RbSmO at 2.8 Å", "on_the_relaxed_bare_face": "each element's outermost atom lies at a depth of 0.0 Å for Rb, 0.2 Å for O and 0.4 Å for Sm", "note": "The lattice lengths are the unstrained crystal's, and the bare levels the strained film's.", "hse06_gap_eV": 4.88, "r2scan_rvv10_gap_without_spin_orbit_coupling_eV": 3.89, "spin_orbit_coupling_included": true, "bare_ionisation_energy_eV": 4.78, "bare_electron_affinity_eV": -0.11}, "fit": "3 cells of RbSmO₂(10-14) on 4 of AlP(110), with [20-2-1] along [1-10], in 84.4 Å² and 164 atoms; the film is strained by +2.0% and +0.3% in the plane and −0.4% along its normal", "values": {"valence_offset_eV": -1.8, "conduction_offset_eV": 0.82, "work_of_separation_J_per_m2": 0.98, "shortest_distance_across_A": 1.77, "interface_dipole_eV": -3.31, "alignment": "straddling (type I), with the lower conduction edge in AlP and the higher valence edge in AlP"}, "standard_errors": {}, "definitions": {"valence_offset_eV": "The film's valence edge less the substrate's.", "conduction_offset_eV": "The film's conduction edge less the substrate's.", "work_of_separation_J_per_m2": "The energy to part the interface into two relaxed slabs, with the film still strained.", "shortest_distance_across_A": "The shortest distance between an atom of the substrate and one of the film.", "interface_dipole_eV": "How far joining raises the film's levels against the substrate's, from where a common vacuum level puts them."}, "search": ["the learned potential PET-MAD, with D3's dispersion, relaxed 32 placings, and has a work of separation of 1.01 J/m² for this one", "AlP ends, before relaxing and in one cell of its face, in AlP, AlP at 1.9 Å", "RbSmO₂ ends, before relaxing and in one cell of its face, in RbSmO, O at 0.5 Å, RbSmO at 2.8 Å", "the potential has no spin, and was given Y in place of Sm"], "other_endings": [], "bonding": "shortest distance across 1.77 Å (O–Al, the film's atom first); contacts within 1.17 times their covalent radii and 0.7 Å of both atoms' shortest: O–Al 2.4 per nm² at 1.77–1.79 Å, Sm–P 2.4 per nm² at 2.97–2.98 Å, Rb–P 3.6 per nm² at 3.09–3.37 Å, Rb–Al 2.4 per nm² at 3.68–3.76 Å", "structure": {"cell_A": [[7.727, 0.0, 0.0], [0.0, 10.927, 0.0], [0.0, 0.0, 50.4]], "symbols": "Al P Al P Al P Al P Al P Al P Al P Al P Al P Al P Al P Al P Al P Al P Al P Al P Al P Al P Al P Al P Al P Al P Al P Al P Al P Al P Al P Al P Al P Al P Al P Al P Al P Al P Al P Al P Al P Al P Al P Al P O Rb Sm O O Rb Sm O O Rb Sm O O Rb Sm O O Rb Sm O O Rb Sm O O Rb Sm O O Rb Sm O O Rb Sm O O Rb Sm O O Rb Sm O O Rb Sm O O Rb Sm O O Rb Sm O O Rb Sm O O Rb Sm O O Rb Sm O O Rb Sm O O Rb Sm O O Rb Sm O O Rb Sm O", "substrate_atoms": 80, "positions_from_the_learned_potential_A": [[1.93, 2.33, 7.78], [7.72, 1.22, 7.17], [7.73, 0.0, 9.19], [1.93, 4.1, 9.29], [1.93, 2.72, 11.23], [0.0, 1.34, 11.19], [0.0, 0.0, 13.13], [1.93, 4.1, 13.13], [1.93, 2.73, 15.07], [0.0, 1.37, 15.07], [0.0, 0.0, 17.0], [1.93, 4.1, 17.0], [1.93, 2.73, 18.93], [0.0, 1.37, 18.93], [0.01, 10.86, 20.79], [1.93, 4.13, 20.84], [1.98, 2.7, 22.71], [0.01, 1.4, 22.62], [7.73, 10.61, 24.13], [1.88, 3.83, 24.74], [1.93, 7.79, 7.78], [7.72, 6.69, 7.17], [7.73, 5.47, 9.19], [1.93, 9.56, 9.29], [1.93, 8.18, 11.23], [0.0, 6.81, 11.19], [0.0, 5.46, 13.13], [1.93, 9.56, 13.13], [1.93, 8.2, 15.07], [0.0, 6.83, 15.07], [0.0, 5.46, 17.0], [1.93, 9.56, 17.0], [1.93, 8.2, 18.93], [0.0, 6.83, 18.93], [7.73, 5.5, 20.85], [1.95, 9.51, 20.89], [2.01, 8.2, 22.91], [7.72, 6.9, 22.83], [0.0, 4.95, 24.09], [1.95, 9.6, 24.81], [5.79, 2.33, 7.78], [3.86, 1.22, 7.17], [3.86, 0.0, 9.19], [5.79, 4.1, 9.29], [5.8, 2.72, 11.23], [3.86, 1.34, 11.19], [3.86, 0.0, 13.13], [5.8, 4.1, 13.13], [5.8, 2.73, 15.07], [3.86, 1.37, 15.07], [3.86, 0.0, 17.0], [5.8, 4.1, 17.0], [5.8, 2.73, 18.93], [3.86, 1.37, 18.93], [3.86, 10.9, 20.87], [5.79, 4.14, 20.82], [5.77, 2.71, 22.68], [3.87, 1.34, 22.79], [3.85, 0.2, 24.9], [5.82, 3.89, 24.66], [5.79, 7.79, 7.78], [3.86, 6.69, 7.17], [3.86, 5.47, 9.19], [5.79, 9.56, 9.29], [5.8, 8.18, 11.23], [3.86, 6.81, 11.19], [3.86, 5.46, 13.13], [5.8, 9.56, 13.13], [5.8, 8.2, 15.07], [3.86, 6.83, 15.07], [3.86, 5.46, 17.0], [5.8, 9.56, 17.0], [5.8, 8.2, 18.93], [3.86, 6.83, 18.93], [3.86, 5.51, 20.92], [5.78, 9.52, 20.86], [5.71, 8.22, 22.86], [3.86, 6.74, 23.0], [3.85, 5.13, 24.9], [5.74, 9.64, 24.71], [6.93, 1.09, 42.99], [4.43, 10.19, 43.23], [0.55, 10.2, 42.75], [2.13, 1.08, 42.65], [0.77, 10.2, 40.6], [6.03, 1.1, 40.4], [2.29, 1.09, 40.41], [3.73, 10.2, 40.15], [2.35, 1.04, 38.09], [7.7, 10.24, 37.88], [3.84, 10.23, 37.87], [5.33, 1.22, 37.65], [4.01, 2.86, 35.49], [1.64, 1.13, 35.27], [5.5, 1.13, 35.27], [6.99, 10.33, 35.05], [5.67, 1.04, 32.89], [3.3, 10.24, 32.67], [7.17, 10.23, 32.67], [0.93, 1.22, 32.45], [7.3, 2.99, 30.39], [4.97, 1.14, 30.15], [1.06, 1.16, 30.17], [2.49, 10.32, 29.89], [1.07, 1.22, 27.91], [6.56, 10.33, 27.62], [2.48, 10.12, 27.64], [3.71, 0.93, 26.53], [6.93, 4.73, 42.99], [4.43, 2.91, 43.23], [0.55, 2.91, 42.75], [2.13, 4.73, 42.65], [0.77, 2.91, 40.6], [6.03, 4.74, 40.4], [2.29, 4.73, 40.41], [3.73, 2.91, 40.15], [2.35, 4.68, 38.09], [7.7, 2.95, 37.88], [3.84, 2.95, 37.87], [5.33, 4.86, 37.65], [4.01, 6.5, 35.49], [1.64, 4.77, 35.27], [5.5, 4.77, 35.27], [6.99, 3.04, 35.05], [5.67, 4.68, 32.89], [3.3, 2.95, 32.67], [7.17, 2.95, 32.67], [0.93, 4.86, 32.45], [7.29, 6.6, 30.43], [5.0, 4.89, 29.98], [1.03, 4.82, 30.14], [2.67, 2.91, 29.72], [1.21, 4.73, 27.93], [6.69, 2.99, 27.49], [2.38, 2.87, 27.5], [3.91, 5.49, 26.61], [6.93, 8.37, 42.99], [4.43, 6.55, 43.23], [0.55, 6.56, 42.75], [2.13, 8.37, 42.65], [0.77, 6.55, 40.6], [6.03, 8.38, 40.4], [2.29, 8.37, 40.41], [3.73, 6.56, 40.15], [2.35, 8.32, 38.09], [7.7, 6.59, 37.88], [3.84, 6.59, 37.87], [5.33, 8.51, 37.65], [4.01, 10.14, 35.49], [1.64, 8.42, 35.27], [5.5, 8.41, 35.27], [6.99, 6.68, 35.05], [5.67, 8.32, 32.89], [3.3, 6.59, 32.67], [7.17, 6.59, 32.67], [0.93, 8.51, 32.45], [7.27, 10.3, 30.42], [4.94, 8.42, 30.13], [0.97, 8.44, 30.19], [2.5, 6.6, 29.89], [0.97, 8.46, 27.98], [6.29, 7.03, 26.65], [2.48, 6.79, 27.69], [3.88, 8.5, 27.71]], "relaxed_positions_A": [[1.93, 2.33, 7.78], [7.72, 1.22, 7.17], [7.73, 0.0, 9.19], [1.93, 4.1, 9.29], [1.93, 2.72, 11.23], [0.0, 1.34, 11.19], [0.0, 0.0, 13.13], [1.93, 4.1, 13.13], [1.93, 2.73, 15.07], [0.0, 1.37, 15.07], [0.0, 0.0, 17.0], [1.93, 4.1, 17.0], [1.93, 2.73, 18.93], [0.0, 1.37, 18.93], [0.01, 10.86, 20.81], [1.94, 4.14, 20.84], [1.99, 2.7, 22.72], [0.03, 1.39, 22.66], [7.76, 10.6, 24.19], [1.87, 3.86, 24.74], [1.93, 7.79, 7.78], [7.72, 6.69, 7.17], [7.73, 5.47, 9.19], [1.93, 9.56, 9.29], [1.93, 8.18, 11.23], [0.0, 6.81, 11.19], [0.0, 5.46, 13.13], [1.93, 9.56, 13.13], [1.93, 8.2, 15.07], [0.0, 6.83, 15.07], [0.0, 5.46, 17.0], [1.93, 9.56, 17.0], [1.93, 8.2, 18.93], [0.0, 6.83, 18.93], [7.73, 5.5, 20.86], [1.95, 9.51, 20.9], [2.03, 8.2, 22.91], [7.74, 6.92, 22.82], [0.01, 5.01, 24.12], [2.0, 9.58, 24.83], [5.79, 2.33, 7.78], [3.86, 1.22, 7.17], [3.86, 0.0, 9.19], [5.79, 4.1, 9.29], [5.8, 2.72, 11.23], [3.86, 1.34, 11.19], [3.86, 0.0, 13.13], [5.8, 4.1, 13.13], [5.8, 2.73, 15.07], [3.86, 1.37, 15.07], [3.86, 0.0, 17.0], [5.8, 4.1, 17.0], [5.8, 2.73, 18.93], [3.86, 1.37, 18.93], [3.87, 10.91, 20.88], [5.8, 4.13, 20.83], [5.79, 2.71, 22.71], [3.88, 1.35, 22.82], [3.89, 0.21, 24.92], [5.85, 3.9, 24.69], [5.79, 7.79, 7.78], [3.86, 6.69, 7.17], [3.86, 5.47, 9.19], [5.79, 9.56, 9.29], [5.8, 8.18, 11.23], [3.86, 6.81, 11.19], [3.86, 5.46, 13.13], [5.8, 9.56, 13.13], [5.8, 8.2, 15.07], [3.86, 6.83, 15.07], [3.86, 5.46, 17.0], [5.8, 9.56, 17.0], [5.8, 8.2, 18.93], [3.86, 6.83, 18.93], [3.87, 5.52, 20.94], [5.78, 9.52, 20.87], [5.72, 8.23, 22.88], [3.87, 6.73, 23.03], [3.87, 5.1, 24.94], [5.77, 9.62, 24.77], [6.8, 1.15, 43.2], [4.29, 10.25, 43.44], [0.42, 10.26, 42.96], [1.99, 1.14, 42.86], [0.63, 10.25, 40.81], [5.89, 1.16, 40.61], [2.16, 1.15, 40.62], [3.6, 10.26, 40.36], [2.21, 1.1, 38.3], [7.57, 10.3, 38.08], [3.71, 10.29, 38.08], [5.2, 1.28, 37.86], [3.88, 2.92, 35.7], [1.5, 1.19, 35.48], [5.37, 1.19, 35.48], [6.86, 10.39, 35.26], [5.54, 1.1, 33.1], [3.17, 10.3, 32.88], [7.03, 10.29, 32.88], [0.79, 1.28, 32.66], [7.15, 3.03, 30.51], [4.87, 1.19, 30.31], [0.98, 1.23, 30.29], [2.47, 10.36, 30.03], [1.04, 1.29, 27.98], [6.44, 10.36, 27.71], [2.46, 10.2, 27.7], [3.75, 0.97, 26.54], [6.8, 4.79, 43.2], [4.29, 2.97, 43.44], [0.42, 2.97, 42.96], [1.99, 4.78, 42.86], [0.63, 2.97, 40.81], [5.89, 4.8, 40.61], [2.16, 4.79, 40.62], [3.6, 2.97, 40.36], [2.21, 4.74, 38.3], [7.57, 3.01, 38.08], [3.71, 3.01, 38.08], [5.2, 4.92, 37.86], [3.88, 6.56, 35.7], [1.5, 4.83, 35.48], [5.37, 4.83, 35.48], [6.86, 3.1, 35.26], [5.54, 4.74, 33.1], [3.17, 3.01, 32.88], [7.03, 3.01, 32.88], [0.79, 4.92, 32.66], [7.16, 6.66, 30.54], [4.91, 4.94, 30.11], [0.94, 4.86, 30.25], [2.61, 3.01, 29.86], [1.08, 4.77, 27.99], [6.59, 3.01, 27.55], [2.41, 2.98, 27.52], [3.87, 5.34, 26.69], [6.8, 8.43, 43.2], [4.29, 6.61, 43.44], [0.42, 6.61, 42.96], [1.99, 8.43, 42.86], [0.63, 6.61, 40.81], [5.89, 8.44, 40.61], [2.16, 8.43, 40.62], [3.6, 6.61, 40.36], [2.21, 8.38, 38.3], [7.57, 6.65, 38.08], [3.71, 6.65, 38.08], [5.2, 8.56, 37.86], [3.88, 10.2, 35.7], [1.5, 8.47, 35.48], [5.37, 8.47, 35.48], [6.86, 6.74, 35.26], [5.54, 8.38, 33.1], [3.17, 6.65, 32.88], [7.03, 6.65, 32.88], [0.79, 8.56, 32.66], [7.15, 10.36, 30.53], [4.81, 8.45, 30.29], [0.88, 8.5, 30.31], [2.46, 6.66, 29.99], [0.9, 8.53, 28.03], [6.28, 7.01, 26.84], [2.42, 6.81, 27.71], [3.91, 8.51, 27.81]], "largest_force_eV_per_A": 0.036}, "notes_on_the_results": {"warnings": ["In the slab of RbSmO₂, the elements' potentials have shifted from the bulk's by amounts that differ by 0.36 eV, and their mean places its edges."]}, "run_times": ["structure search with the learned potential PET-MAD and D3 (164 atoms): 371 s on 16 vCPUs (AMD EPYC).", "r²SCAN+rVV10 potentials and edges of a bulk crystal in our DFT code, 2 runs (2 to 4 atoms): 6 to 12 s each on 16 vCPUs (AMD EPYC, Intel Xeon).", "HSE06 band edges of a bulk crystal in our DFT code (2 atoms): 4 s on 16 vCPUs (AMD EPYC).", "HSE06 band edges of a bulk crystal in our DFT code (4 atoms): 40 s on 16 vCPUs (AMD EPYC).", "r²SCAN+rVV10 relaxation of a slab in our DFT code, 3 runs (80 to 164 atoms): 27 to 647 s each on 16 vCPUs (AMD EPYC, Intel Xeon).", "r²SCAN+rVV10 single point of a slab in our DFT code, 3 runs (80 to 164 atoms): 30 to 193 s each on 16 vCPUs (AMD EPYC)."]}